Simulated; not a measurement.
{"material": "P-3m1 BaMg₂As₂(0001) on I-42d MgSiAs₂(100)", "family": "junctions of semiconductors and insulators", "design": {"substrate": "MgSiAs2", "film": "BaMg2As2", "fit": 1}, "method": "One abrupt interface between two stoichiometric slabs in vacuum, at 0 K, with the film strained to the substrate. Indices are on the axes of each space group's standard setting. Each crystal was relaxed beforehand in r²SCAN+rVV10 in VASP. The learned potential PET-MAD ranked its faces and endings, and with D3 chose the arrangement, and but for magnetic metals and some other magnets set the film's thinning and inner displacements and each slab's far face, which DFT holds as they are. r²SCAN+rVV10 in our DFT code (PAW, 480 eV, dipole correction) relaxed up to 6 Å on each side of the interface, and the same atoms of each slab alone, for up to three pairs of endings. The values are those of the pair with the highest work of separation less the cost of its two cuts, which is the potential's less what the bare slabs gain in DFT. Band edges are those of the unstrained bulk crystals in HSE06, plus any spin–orbit shift from r²SCAN in VASP, lined up by the atoms' potentials in each slab's middle, and followed to the interface along any field there.", "check_against_measurements": {"summary": "The valence offsets were compared with published measurements on 103 pairs, whatever face was measured, and the conduction offsets on 40, many of them derived from measured gaps. They were 0.91 and 0.93 eV off (root mean square). Half of the valence offsets were within 0.38 eV, but 19 missed by over 1 eV, and the worst by 3.9 eV. Sorted afterwards, those with a face that is said to be made neutral by a partly filled plane, or with a warning of a field, did no better than predicting no change, and those with a gap of over 6 eV were about 1.2 eV off. The work and the dipole are unchecked. About a fifth of the library was added after this comparison: most of its magnets, ordered alloys and semimetals, every crystal of over 24 atoms, and those with Pr, Nd or a noble gas.", "properties": {"valence offset": {"bar": "missed, with a mean error in a change of 0.92 eV, against a bar of 0.35 and 1.76 for predicting no change", "least_change_taken_as_resolved": "0.95 eV"}, "conduction offset": {"bar": "missed, with a mean error in a change of 0.70 eV, against a bar of 0.35 and 1.42 for predicting no change", "least_change_taken_as_resolved": "0.95 eV"}}}, "warnings": ["Nothing tests how far the two crystals would react in time, or whether this interface could be grown. Other faces, endings or oxygen contents can give very different values."], "caution": "Some of these results are doubtful; see the notes after them.", "substrate": {"formula": "MgSiAs2", "space_group": "I-42d", "lattice_lengths_A": [5.901, 5.901, 10.67], "face": "(100)", "cells_in_the_ending": 1, "outer_planes_before_relaxing": "MgSi, As₃ at 1.4 Å, As at 1.7 Å, Mg₂Si₂ at 3.0 Å (the cut goes through a plane of Mg₂Si₂, and leaves it partly filled, with MgSi)", "on_the_relaxed_bare_face": "each element's outermost atom lies at a depth of 0.0 Å for Mg, 0.4 Å for As and 1.1 Å for Si", "hse06_gap_eV": 1.76, "r2scan_rvv10_gap_without_spin_orbit_coupling_eV": 1.47, "spin_orbit_coupling_included": true, "bare_ionisation_energy_eV": 5.39, "bare_electron_affinity_eV": 3.64}, "film": {"formula": "BaMg2As2", "space_group": "P-3m1", "lattice_lengths_A": [4.468, 4.468, 7.729], "face": "(0001)", "cells_in_the_ending": 1, "outer_planes_before_relaxing": "Mg, As at 0.8 Å, Ba at 2.9 Å", "on_the_relaxed_bare_face": "each element's outermost atom lies at a depth of 0.0 Å for Mg, 0.5 Å for As and 2.7 Å for Ba", "note": "The lattice lengths are the unstrained crystal's, and the bare levels the strained film's.", "hse06_gap_eV": 1.57, "r2scan_rvv10_gap_without_spin_orbit_coupling_eV": 1.4, "spin_orbit_coupling_included": true, "bare_ionisation_energy_eV": 4.41, "bare_electron_affinity_eV": 2.84}, "fit": "7 cells of BaMg₂As₂(0001) on 2 of MgSiAs₂(100), with [1-540] along [010], in 125.9 Å² and 233 atoms; the film is strained by +4.2% and −0.2% in the plane and −1.0% along its normal", "values": {"valence_offset_eV": -0.07, "conduction_offset_eV": -0.25, "work_of_separation_J_per_m2": 1.24, "shortest_distance_across_A": 2.28, "interface_dipole_eV": -1.05, "alignment": "between types I and II, as the two valence edges are nearly level"}, "standard_errors": {}, "definitions": {"valence_offset_eV": "The film's valence edge less the substrate's.", "conduction_offset_eV": "The film's conduction edge less the substrate's.", "work_of_separation_J_per_m2": "The energy to part the interface into two relaxed slabs, with the film still strained.", "shortest_distance_across_A": "The shortest distance between an atom of the substrate and one of the film.", "interface_dipole_eV": "How far joining raises the film's levels against the substrate's, from where a common vacuum level puts them."}, "search": ["the learned potential PET-MAD, with D3's dispersion, relaxed 64 placings of 2 pairs of endings, and has a work of separation of 1.24 J/m² for this one", "MgSiAs₂ ends, before relaxing and in one cell of its face, in MgSi, As₃ at 1.4 Å, As at 1.7 Å, Mg₂Si₂ at 3.0 Å (the cut goes through a plane of Mg₂Si₂, and leaves it partly filled, with MgSi)", "BaMg₂As₂ ends, before relaxing and in one cell of its face, in Mg, As at 0.8 Å, Ba at 2.9 Å"], "other_endings": ["in the same DFT with MgSiAs₂ ending in As₂, Mg₂Si₂ at 1.5 Å, As₃ at 2.9 Å (the cut goes through a plane of As₄, and leaves it partly filled, with As₂), which ranks 0.41 J/m² behind: valence offset −0.10 eV, conduction offset −0.28 eV, dipole −1.21 eV and work of separation 0.74 J/m², with a bare ionisation energy of 5.53 eV for MgSiAs₂ and As–As nearest across (its joined cell's furthest atom, of Mg, moved 1.61 Å; less sure, for a rearranged joined cell)"], "bonding": "shortest distance across 2.28 Å (As–Si, the film's atom first); contacts within 1.17 times their covalent radii and 0.7 Å of both atoms' shortest: As–Si 1.6 per nm² at 2.28–2.29 Å, Mg–As 6.4 per nm² at 2.59–3.03 Å, As–Mg 1.6 per nm² at 2.60–2.64 Å, Mg–Mg 3.2 per nm² at 3.05–3.28 Å", "structure": {"cell_A": [[-11.802, 0.0, 0.0], [-5.901, -10.67, 0.0], [0.0, 0.0, 60.48]], "symbols": "Mg Si As As As As Mg Mg Si Si As As As As Mg Mg Si Si As As As As Mg Mg Si Si As As As As Mg Mg Si Si As As As As Mg Mg Si Si As As As As Mg Mg Si Si As As As As Mg Mg Si Si As As As As Mg Si Mg Si As As As As Mg Mg Si Si As As As As Mg Mg Si Si As As As As Mg Mg Si Si As As As As Mg Mg Si Si As As As As Mg Mg Si Si As As As As Mg Mg Si Si As As As As Mg Mg Si Si As As As As Mg Si Mg As Ba As Mg Mg As Ba As Mg Mg As Ba As Mg Mg As Ba As Mg Mg As Ba As Mg Mg As Ba As Mg Mg As Ba As Mg Mg As Ba As Mg Mg As Ba As Mg Mg As Ba As Mg Mg As Ba As Mg Mg As Ba As Mg Mg As Ba As Mg Mg As Ba As Mg Mg As Ba As Mg Mg As Ba As Mg Mg As Ba As Mg Mg As Ba As Mg Mg As Ba As Mg Mg As Ba As Mg Mg As Ba As Mg", "substrate_atoms": 128, "positions_from_the_learned_potential_A": [[-5.49, -0.29, 8.97], [-12.53, -4.29, 7.37], [-6.69, -6.03, 8.87], [-10.84, -4.22, 9.08], [-9.75, -9.11, 8.86], [-7.61, -1.64, 9.16], [-8.8, -5.39, 10.41], [-11.62, -8.06, 10.41], [-8.85, -10.62, 10.41], [-11.93, -2.71, 10.6], [-10.35, -1.33, 11.71], [-7.55, -9.32, 11.93], [-7.24, -4.05, 12.05], [-10.31, -6.66, 12.17], [-5.9, 0.0, 13.44], [-8.85, -2.67, 13.44], [-11.8, -5.33, 13.44], [-8.85, -8.0, 13.44], [-7.38, -6.67, 14.7], [-10.54, -4.0, 14.92], [-10.11, -9.34, 14.92], [-7.38, -1.33, 15.13], [-8.85, -5.33, 16.39], [-11.8, -8.0, 16.39], [-2.95, 0.0, 16.39], [-11.8, -2.67, 16.39], [-10.33, -1.33, 17.66], [-7.59, -9.34, 17.87], [-7.16, -4.0, 17.87], [-10.33, -6.67, 18.08], [-5.9, 0.0, 19.34], [-8.85, -2.67, 19.34], [-11.8, -5.33, 19.34], [-8.85, -8.0, 19.34], [-7.38, -6.67, 20.61], [-10.54, -4.0, 20.82], [-10.11, -9.34, 20.82], [-7.38, -1.33, 21.03], [-8.85, -5.33, 22.29], [-11.8, -8.0, 22.29], [-2.95, 0.0, 22.29], [-11.8, -2.67, 22.29], [-10.33, -1.33, 23.56], [-7.59, -9.34, 23.77], [-7.16, -4.0, 23.77], [-10.33, -6.67, 23.98], [-5.9, 0.0, 25.24], [-8.85, -2.67, 25.24], [-11.8, -5.33, 25.24], [-8.85, -8.0, 25.24], [-7.36, -6.71, 26.5], [-10.56, -3.98, 26.7], [-10.16, -9.28, 26.72], [-7.35, -1.35, 26.91], [-8.92, -5.42, 28.12], [-11.85, -8.11, 28.34], [-3.02, -0.01, 28.12], [-11.88, -2.64, 28.13], [-10.61, -1.11, 29.38], [-7.51, -9.42, 29.61], [-7.12, -4.21, 29.51], [-10.51, -6.52, 29.98], [-9.09, -2.89, 30.38], [-8.77, -7.79, 30.69], [-11.39, -0.29, 8.97], [-6.63, -4.29, 7.37], [-12.59, -6.03, 8.87], [-4.94, -4.22, 9.08], [-15.65, -9.11, 8.86], [-1.71, -1.64, 9.16], [-14.7, -5.39, 10.41], [-5.72, -8.06, 10.41], [-14.75, -10.62, 10.41], [-6.03, -2.71, 10.6], [-4.45, -1.33, 11.71], [-13.45, -9.32, 11.93], [-13.15, -4.05, 12.05], [-4.41, -6.66, 12.17], [0.0, 0.0, 13.44], [-2.95, -2.67, 13.44], [-5.9, -5.33, 13.44], [-14.75, -8.0, 13.44], [-13.28, -6.67, 14.7], [-4.64, -4.0, 14.92], [-16.01, -9.34, 14.92], [-1.48, -1.33, 15.13], [-2.95, -5.33, 16.39], [-5.9, -8.0, 16.39], [-8.85, 0.0, 16.39], [-5.9, -2.67, 16.39], [-4.43, -1.33, 17.66], [-13.49, -9.34, 17.87], [-13.06, -4.0, 17.87], [-4.43, -6.67, 18.08], [0.0, 0.0, 19.34], [-2.95, -2.67, 19.34], [-5.9, -5.33, 19.34], [-14.75, -8.0, 19.34], [-13.28, -6.67, 20.61], [-4.64, -4.0, 20.82], [-16.01, -9.34, 20.82], [-1.48, -1.33, 21.03], [-2.95, -5.33, 22.29], [-5.9, -8.0, 22.29], [-8.85, 0.0, 22.29], [-5.9, -2.67, 22.29], [-4.43, -1.33, 23.56], [-13.49, -9.34, 23.77], [-13.06, -4.0, 23.77], [-4.43, -6.67, 23.98], [0.0, 0.0, 25.24], [-2.95, -2.67, 25.24], [-5.9, -5.33, 25.24], [-14.75, -8.0, 25.24], [-13.26, -6.7, 26.56], [-4.61, -4.01, 26.74], [-16.01, -9.32, 26.71], [-1.53, -1.31, 26.85], [-14.7, -5.31, 28.29], [-5.78, -7.91, 28.22], [-8.89, -0.06, 28.13], [-5.91, -2.69, 28.24], [-4.54, -1.16, 29.53], [-13.53, -9.7, 29.87], [-12.86, -3.98, 29.78], [-4.48, -6.54, 30.06], [-1.92, -1.6, 30.38], [-15.21, -8.38, 30.84], [-1.47, -1.17, 53.11], [-6.54, -9.31, 52.56], [-10.75, -0.66, 50.4], [-1.49, -1.18, 48.32], [-6.56, -9.31, 47.53], [-1.48, -1.17, 45.64], [-6.55, -9.3, 44.85], [-10.76, -0.67, 42.76], [-1.49, -1.18, 40.67], [-6.56, -9.31, 39.88], [-1.48, -1.17, 37.99], [-6.55, -9.3, 37.2], [-10.79, -0.77, 35.08], [-1.58, -1.28, 32.98], [-6.51, -9.66, 32.1], [-8.21, -7.26, 53.11], [-7.38, -4.74, 52.56], [-5.69, -6.76, 50.4], [-8.23, -7.27, 48.32], [-7.4, -4.74, 47.53], [-8.22, -7.26, 45.64], [-7.39, -4.73, 44.85], [-5.7, -6.77, 42.76], [-8.23, -7.27, 40.67], [-7.4, -4.74, 39.88], [-8.22, -7.26, 37.99], [-7.39, -4.73, 37.2], [-5.59, -6.71, 35.0], [-7.99, -7.36, 32.78], [-7.05, -4.63, 32.06], [-11.58, -10.31, 53.11], [-10.76, -7.78, 52.56], [-9.07, -9.81, 50.4], [-11.61, -10.32, 48.32], [-10.78, -7.79, 47.53], [-11.59, -10.31, 45.64], [-10.76, -7.78, 44.85], [-9.08, -9.81, 42.76], [-11.61, -10.32, 40.67], [-10.78, -7.79, 39.88], [-11.59, -10.31, 37.99], [-10.76, -7.78, 37.2], [-9.08, -9.81, 35.11], [-11.65, -10.23, 33.24], [-11.38, -7.79, 32.14], [-12.43, -5.74, 53.11], [-11.6, -3.21, 52.56], [-9.91, -5.23, 50.4], [-12.45, -5.75, 48.32], [-11.62, -3.22, 47.53], [-12.44, -5.74, 45.64], [-11.61, -3.21, 44.85], [-9.92, -5.24, 42.76], [-12.45, -5.75, 40.67], [-11.62, -3.22, 39.88], [-12.44, -5.74, 37.99], [-11.61, -3.21, 37.2], [-9.93, -5.28, 35.07], [-12.64, -5.78, 33.25], [-11.75, -3.48, 32.21], [-15.8, -8.79, 53.11], [-14.97, -6.26, 52.56], [-13.28, -8.28, 50.4], [-15.82, -8.8, 48.32], [-14.99, -6.27, 47.53], [-15.81, -8.79, 45.64], [-14.98, -6.26, 44.85], [-13.29, -8.29, 42.76], [-15.82, -8.8, 40.67], [-14.99, -6.27, 39.88], [-15.81, -8.79, 37.99], [-14.98, -6.26, 37.2], [-13.35, -8.29, 35.19], [-15.81, -9.13, 32.91], [-2.98, -5.21, 31.81], [-4.84, -4.22, 53.11], [-4.01, -1.69, 52.56], [-2.32, -3.71, 50.4], [-4.86, -4.22, 48.32], [-4.03, -1.69, 47.53], [-4.85, -4.22, 45.64], [-4.02, -1.68, 44.85], [-2.33, -3.72, 42.76], [-4.86, -4.22, 40.67], [-4.03, -1.69, 39.88], [-4.85, -4.22, 37.99], [-4.02, -1.68, 37.2], [-2.35, -3.69, 35.2], [-4.83, -4.0, 33.2], [-4.3, -1.54, 32.3], [-9.05, -2.69, 53.11], [-8.23, -0.16, 52.56], [-6.54, -2.19, 50.4], [-9.08, -2.7, 48.32], [-8.25, -0.17, 47.53], [-9.06, -2.69, 45.64], [-8.23, -0.16, 44.85], [-6.55, -2.19, 42.76], [-9.08, -2.7, 40.67], [-8.25, -0.17, 39.88], [-9.06, -2.69, 37.99], [-8.23, -0.16, 37.2], [-6.58, -2.17, 35.18], [-9.09, -2.84, 32.96], [-8.05, -0.34, 32.24]], "relaxed_positions_A": [[-5.49, -0.29, 8.97], [-12.53, -4.29, 7.37], [-6.69, -6.03, 8.87], [-10.84, -4.22, 9.08], [-9.75, -9.11, 8.86], [-7.61, -1.64, 9.16], [-8.8, -5.39, 10.41], [-11.62, -8.06, 10.41], [-8.85, -10.62, 10.41], [-11.93, -2.71, 10.6], [-10.35, -1.33, 11.71], [-7.55, -9.32, 11.93], [-7.24, -4.05, 12.05], [-10.31, -6.66, 12.17], [-5.9, 0.0, 13.44], [-8.85, -2.67, 13.44], [-11.8, -5.33, 13.44], [-8.85, -8.0, 13.44], [-7.38, -6.67, 14.7], [-10.54, -4.0, 14.92], [-10.11, -9.34, 14.92], [-7.38, -1.33, 15.13], [-8.85, -5.33, 16.39], [-11.8, -8.0, 16.39], [-2.95, 0.0, 16.39], [-11.8, -2.67, 16.39], [-10.33, -1.33, 17.66], [-7.59, -9.34, 17.87], [-7.16, -4.0, 17.87], [-10.33, -6.67, 18.08], [-5.9, 0.0, 19.34], [-8.85, -2.67, 19.34], [-11.8, -5.33, 19.34], [-8.85, -8.0, 19.34], [-7.38, -6.67, 20.61], [-10.54, -4.0, 20.82], [-10.11, -9.34, 20.82], [-7.38, -1.33, 21.03], [-8.85, -5.33, 22.29], [-11.8, -8.0, 22.29], [-2.95, 0.0, 22.29], [-11.8, -2.67, 22.29], [-10.33, -1.33, 23.56], [-7.59, -9.34, 23.77], [-7.16, -4.0, 23.77], [-10.33, -6.67, 23.98], [-5.9, 0.0, 25.24], [-8.85, -2.67, 25.24], [-11.8, -5.33, 25.24], [-8.85, -8.0, 25.24], [-7.36, -6.7, 26.5], [-10.57, -3.98, 26.7], [-10.16, -9.28, 26.72], [-7.35, -1.35, 26.93], [-8.93, -5.42, 28.12], [-11.84, -8.1, 28.33], [-3.02, -0.01, 28.12], [-11.89, -2.65, 28.14], [-10.61, -1.12, 29.4], [-7.52, -9.4, 29.62], [-7.1, -4.25, 29.52], [-10.51, -6.51, 30.0], [-9.08, -2.91, 30.36], [-8.78, -7.77, 30.7], [-11.39, -0.29, 8.97], [-6.63, -4.29, 7.37], [-12.59, -6.03, 8.87], [-4.94, -4.22, 9.08], [-15.65, -9.11, 8.86], [-1.71, -1.64, 9.16], [-14.7, -5.39, 10.41], [-5.72, -8.06, 10.41], [-14.75, -10.62, 10.41], [-6.03, -2.71, 10.6], [-4.45, -1.33, 11.71], [-13.45, -9.32, 11.93], [-13.15, -4.05, 12.05], [-4.41, -6.66, 12.17], [0.0, 0.0, 13.44], [-2.95, -2.67, 13.44], [-5.9, -5.33, 13.44], [-14.75, -8.0, 13.44], [-13.28, -6.67, 14.7], [-4.64, -4.0, 14.92], [-16.01, -9.34, 14.92], [-1.48, -1.33, 15.13], [-2.95, -5.33, 16.39], [-5.9, -8.0, 16.39], [-8.85, 0.0, 16.39], [-5.9, -2.67, 16.39], [-4.43, -1.33, 17.66], [-13.49, -9.34, 17.87], [-13.06, -4.0, 17.87], [-4.43, -6.67, 18.08], [0.0, 0.0, 19.34], [-2.95, -2.67, 19.34], [-5.9, -5.33, 19.34], [-14.75, -8.0, 19.34], [-13.28, -6.67, 20.61], [-4.64, -4.0, 20.82], [-16.01, -9.34, 20.82], [-1.48, -1.33, 21.03], [-2.95, -5.33, 22.29], [-5.9, -8.0, 22.29], [-8.85, 0.0, 22.29], [-5.9, -2.67, 22.29], [-4.43, -1.33, 23.56], [-13.49, -9.34, 23.77], [-13.06, -4.0, 23.77], [-4.43, -6.67, 23.98], [0.0, 0.0, 25.24], [-2.95, -2.67, 25.24], [-5.9, -5.33, 25.24], [-14.75, -8.0, 25.24], [-13.26, -6.7, 26.56], [-4.61, -4.01, 26.74], [-16.01, -9.32, 26.71], [-1.53, -1.3, 26.85], [-14.71, -5.32, 28.29], [-5.77, -7.88, 28.22], [-8.91, -0.06, 28.14], [-5.91, -2.7, 28.24], [-4.54, -1.15, 29.53], [-13.52, -9.71, 29.87], [-12.88, -3.97, 29.8], [-4.46, -6.56, 30.1], [-1.9, -1.57, 30.39], [-15.19, -8.39, 30.86], [-1.47, -1.17, 53.12], [-6.54, -9.31, 52.57], [-10.75, -0.66, 50.41], [-1.49, -1.18, 48.33], [-6.56, -9.31, 47.54], [-1.47, -1.17, 45.65], [-6.55, -9.3, 44.86], [-10.76, -0.67, 42.77], [-1.49, -1.18, 40.68], [-6.56, -9.31, 39.89], [-1.47, -1.17, 38.0], [-6.55, -9.3, 37.21], [-10.79, -0.78, 35.1], [-1.57, -1.28, 32.99], [-6.51, -9.63, 32.1], [-8.21, -7.26, 53.12], [-7.38, -4.74, 52.57], [-5.69, -6.76, 50.41], [-8.23, -7.27, 48.33], [-7.4, -4.74, 47.54], [-8.22, -7.26, 45.65], [-7.39, -4.73, 44.86], [-5.7, -6.77, 42.77], [-8.23, -7.27, 40.68], [-7.4, -4.74, 39.89], [-8.22, -7.26, 38.0], [-7.39, -4.73, 37.21], [-5.59, -6.71, 35.02], [-8.0, -7.37, 32.81], [-7.07, -4.62, 32.08], [-11.58, -10.31, 53.12], [-10.75, -7.78, 52.57], [-9.06, -9.81, 50.41], [-11.6, -10.32, 48.33], [-10.77, -7.79, 47.54], [-11.59, -10.31, 45.65], [-10.76, -7.78, 44.86], [-9.07, -9.81, 42.77], [-11.6, -10.32, 40.68], [-10.77, -7.79, 39.89], [-11.59, -10.31, 38.0], [-10.76, -7.78, 37.21], [-9.07, -9.82, 35.11], [-11.65, -10.24, 33.25], [-11.39, -7.81, 32.14], [-12.43, -5.74, 53.12], [-11.6, -3.21, 52.57], [-9.91, -5.23, 50.41], [-12.45, -5.75, 48.33], [-11.62, -3.22, 47.54], [-12.43, -5.74, 45.65], [-11.6, -3.21, 44.86], [-9.92, -5.24, 42.77], [-12.45, -5.75, 40.68], [-11.62, -3.22, 39.89], [-12.43, -5.74, 38.0], [-11.6, -3.21, 37.21], [-9.93, -5.28, 35.07], [-12.63, -5.78, 33.27], [-11.74, -3.46, 32.2], [-15.8, -8.79, 53.12], [-14.97, -6.26, 52.57], [-13.28, -8.28, 50.41], [-15.82, -8.8, 48.33], [-14.99, -6.27, 47.54], [-15.81, -8.79, 45.65], [-14.98, -6.26, 44.86], [-13.29, -8.29, 42.77], [-15.82, -8.8, 40.68], [-14.99, -6.27, 39.89], [-15.81, -8.79, 38.0], [-14.98, -6.26, 37.21], [-13.35, -8.3, 35.18], [-15.8, -9.14, 32.93], [-2.97, -5.21, 31.81], [-4.84, -4.22, 53.12], [-4.01, -1.69, 52.57], [-2.32, -3.71, 50.41], [-4.86, -4.22, 48.33], [-4.03, -1.69, 47.54], [-4.85, -4.22, 45.65], [-4.02, -1.68, 44.86], [-2.33, -3.72, 42.77], [-4.86, -4.22, 40.68], [-4.03, -1.69, 39.89], [-4.85, -4.22, 38.0], [-4.02, -1.68, 37.21], [-2.35, -3.69, 35.2], [-4.83, -4.0, 33.21], [-4.3, -1.55, 32.28], [-9.05, -2.69, 53.12], [-8.23, -0.16, 52.57], [-6.54, -2.19, 50.41], [-9.07, -2.7, 48.33], [-8.24, -0.17, 47.54], [-9.06, -2.69, 45.65], [-8.23, -0.16, 44.86], [-6.55, -2.19, 42.77], [-9.07, -2.7, 40.68], [-8.24, -0.17, 39.89], [-9.06, -2.69, 38.0], [-8.23, -0.16, 37.21], [-6.58, -2.17, 35.17], [-9.09, -2.85, 32.96], [-8.06, -0.34, 32.23]], "largest_force_eV_per_A": 0.033}, "notes_on_the_results": {"known_limit": "Our DFT code often warns that a k-mesh, which is shifted off Γ, lacks the crystal's symmetry. For 107 bulk crystals with that warning, the HSE06 gaps were within 0.1 eV of VASP's. Its effect on the slabs is untested. ", "warnings": ["MgSiAs₂'s bare levels, and so the dipole, are those of its partly filled plane, and may be far from a real surface's. So may the line-up, where the crystals hardly bond.", "The joined cell has rearranged, moving an atom of Mg in MgSiAs₂ by 1.7 Å, and another search could end elsewhere.", "Alone, the slab of MgSiAs₂ has rearranged, moving an atom of Si by 2.0 Å. Its bare levels are that slab's, and the work is measured against it."]}, "run_times": ["structure search with the learned potential PET-MAD and D3 (233 atoms): 607 s on 16 vCPUs (AMD EPYC).", "r²SCAN+rVV10 potentials and edges of a bulk crystal in our DFT code, 2 runs (5 to 8 atoms): 4 to 14 s each on 16 vCPUs (AMD EPYC, Intel Xeon).", "HSE06 band edges of a bulk crystal in our DFT code, 2 runs (5 to 8 atoms): 6 to 16 s each on 16 vCPUs (AMD EPYC).", "r²SCAN+rVV10 relaxation of a slab in our DFT code, 5 runs (105 to 233 atoms): 99 to 3,588 s each on 16 vCPUs (AMD EPYC, Intel Xeon).", "r²SCAN+rVV10 single point of a slab in our DFT code, 5 runs (105 to 233 atoms): 84 to 483 s each on 16 vCPUs (Intel Xeon)."]}